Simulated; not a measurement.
{"title": "Ordered monolayers of R–PO(OH)₂ (R = 1H,1H,2H,2H-perfluorodecyl) on bare Nb(110)", "method": "Plane-wave PAW DFT in VASP 6.6.1, at 0 K with no vibrations. rev-vdW-DF2 relaxed the structures, and r²SCAN+rVV10, optB88-vdW and BEEF-vdW are single points on those. The three vdW-DFs use VASP's recommended PAW datasets at 500 eV, and r²SCAN+rVV10 harder ones at 600 eV. The single points have real-space projectors, a dipole correction and on a metal a finer mesh of k-points than the relaxations. Smearing is Gaussian, of 0.15 eV on a metal and otherwise 0.03, and energies are extrapolated to none. At each density, rigid molecules with extended chains were packed from random starts, the learned potential PET-MAD-S with D3 relaxed and varied the best of those, and DFT relaxed the lowest few. The free molecule is the lowest of up to four conformers, with its chain extended. A second search on the potential began from the lowest arrangements of the heads and their protons that it had found with ethyl tails.", "known_errors": "This kind of calculation missed our marks against measured monolayers, each of which was compared at its measured density, or else at the one with the lowest energy per molecule. For 33 layers the change of work function was off by 0.5 to 0.6 eV (69 to 87%, by the functional), mostly too negative, which is about as poor as guessing one value. Only 8 of those were measured from a clean face, and there rev-vdW-DF2 was off by 0.4 eV (56%). The tilts of 22 were off by 23° (109%), mostly too large. The thicknesses of 13 were off by 18%, and the densities of 18 by 19%, both mostly too small. The energies are unchecked. A second, harder search of 55 random layers found a packing over 0.1 eV lower for 3 of them, by up to 0.3 eV (16%). It moved their changes of work function, which depend strongly on the packing, by about 0.14 eV (12%) on average, and by up to 1.6 eV. Finer k-points moved 16 layers' energies by at most 0.02 eV (0.3% on average). The layer is a perfect crystal with at most three molecules in its cell, on a flat face. So small a cell can space the heads unevenly, which overstates a layer's crowding. A real layer has disordered chains, domains and pinholes, and may rebuild the face, as thiolates do on Cu, Ag and Au by binding adatoms. The search started from the stated form of the head, with acidic protons free to move, so another form may be lower. No barrier to forming the layer, or to its falling apart, was calculated. The energies leave out the entropy that a gas loses on binding, and any solvent, so they don't by themselves say which density forms. ", "face": {"name": "bare Nb(110)", "made": "The slab was cut from the bulk crystal, with 4 atomic layers. The lowest 2 are held at the bulk's places. It keeps the lattice constants of r²SCAN+rVV10, and was relaxed again in each layer's own cell."}, "molecule": {"formula": "C₁₀H₆F₁₇O₃P", "smiles": "OP(=O)(O)CCC(F)(F)C(F)(F)C(F)(F)C(F)(F)C(F)(F)C(F)(F)C(F)(F)C(F)(F)F", "R": "1H,1H,2H,2H-perfluorodecyl"}, "equation": "R–PO(OH)₂ → RPO₃H* + ½ H₂", "notation": "* marks what is on the face, and a negative energy is downhill from the clean face and the gas. A tilt is from the face's normal, and the thickness runs from the clean face's highest atom to each molecule's highest, both other than H, and is averaged over the cell's molecules. The change of work function is that of the vacuum level over the face, against that under the slab.", "layers": [{"molecules_per_nm²": 3.72, "area_per_molecule_Å²": 26.9, "molecules_in_the_cell": 2, "k_points": "4×8", "energy_of_the_equation_per_molecule_eV": {"rev-vdW-DF2": -3.69, "r²SCAN+rVV10": -4.16, "optB88-vdW": -4.29, "BEEF-vdW": -3.46}, "energy_per_area_in_rev-vdW-DF2_eV_per_nm²": -13.8, "change_of_work_function_eV": {"rev-vdW-DF2": -0.4, "r²SCAN+rVV10": -0.56, "optB88-vdW": -0.37, "BEEF-vdW": -0.28}, "work_function_of_the_clean_slab_eV": {"rev-vdW-DF2": 4.68, "r²SCAN+rVV10": 4.66, "optB88-vdW": 4.7, "BEEF-vdW": 4.67}, "tilt_of_each_tail_degrees": [20, 18], "thickness_Å": 16.1, "gauche_bonds_within_the_cell's_tails": 0, "each_molecule's_bonds_to_the_face_Å": ["O–Nb 2.26, O–Nb 2.26, O–Nb 2.28, O–Nb 2.42", "O–Nb 2.17, O–Nb 2.35, O–Nb 2.36, O–Nb 2.37"], "packings_relaxed_with_the_potential": 236, "DFT's_other_packings_above_it_eV_per_molecule": [0.01, 0.01, 0.11, 0.32], "doubts": ["Some of these results are doubtful; see the notes after them."], "notes_on_the_results": {"doubts": ["Another packing fell 0.70 eV a molecule lower in rev-vdW-DF2, as an acidic H went to a metal atom, or came free, so this layer may not last."]}}, {"molecules_per_nm²": 3.26, "area_per_molecule_Å²": 30.7, "molecules_in_the_cell": 1, "k_points": "7×8", "energy_of_the_equation_per_molecule_eV": {"rev-vdW-DF2": -3.84, "r²SCAN+rVV10": -4.27, "optB88-vdW": -4.38, "BEEF-vdW": -3.62}, "energy_per_area_in_rev-vdW-DF2_eV_per_nm²": -12.5, "change_of_work_function_eV": {"rev-vdW-DF2": -0.87, "r²SCAN+rVV10": -1.03, "optB88-vdW": -0.83, "BEEF-vdW": -0.75}, "work_function_of_the_clean_slab_eV": {"rev-vdW-DF2": 4.68, "r²SCAN+rVV10": 4.67, "optB88-vdW": 4.7, "BEEF-vdW": 4.68}, "tilt_of_each_tail_degrees": [33], "thickness_Å": 14.6, "gauche_bonds_within_the_cell's_tails": 0, "each_molecule's_bonds_to_the_face_Å": ["O–Nb 2.24, O–Nb 2.25, O–Nb 2.29, O–Nb 2.35"], "packings_relaxed_with_the_potential": 240}, {"molecules_per_nm²": 2.61, "area_per_molecule_Å²": 38.4, "molecules_in_the_cell": 1, "k_points": "6×8", "energy_of_the_equation_per_molecule_eV": {"rev-vdW-DF2": -3.66, "r²SCAN+rVV10": -4.04, "optB88-vdW": -4.22, "BEEF-vdW": -3.46}, "energy_per_area_in_rev-vdW-DF2_eV_per_nm²": -9.5, "change_of_work_function_eV": {"rev-vdW-DF2": -0.75, "r²SCAN+rVV10": -0.89, "optB88-vdW": -0.73, "BEEF-vdW": -0.67}, "work_function_of_the_clean_slab_eV": {"rev-vdW-DF2": 4.71, "r²SCAN+rVV10": 4.68, "optB88-vdW": 4.71, "BEEF-vdW": 4.69}, "tilt_of_each_tail_degrees": [50], "thickness_Å": 12.5, "gauche_bonds_within_the_cell's_tails": 0, "each_molecule's_bonds_to_the_face_Å": ["O–Nb 2.23, O–Nb 2.31, O–Nb 2.33, O–Nb 2.33"], "packings_relaxed_with_the_potential": 236, "DFT's_other_packings_above_it_eV_per_molecule": [0.01, 0.08, 0.2, 0.3]}], "between_the_densities": {"molecules_per_nm²_with_the_lowest_energy_per_molecule": {"rev-vdW-DF2": 3.26, "r²SCAN+rVV10": 3.26, "optB88-vdW": 3.26, "BEEF-vdW": 3.26}, "one_density_is_within_0.05_eV_of_the_lowest_in_every_method": true, "energy_of_each_added_molecule_eV": {"from 2.61 to 3.26 per nm²": {"rev-vdW-DF2": -4.6, "r²SCAN+rVV10": -5.2, "optB88-vdW": -5.0, "BEEF-vdW": -4.3}, "from 3.26 to 3.72 per nm²": {"rev-vdW-DF2": -2.7, "r²SCAN+rVV10": -3.3, "optB88-vdW": -3.6, "BEEF-vdW": -2.4}}, "note": "An added molecule's energy is a small difference between two layers, which magnifies their errors several times."}, "structure_of_one_layer": {"molecules_per_nm²": 3.26, "cell_Å": [[-5.705, 0.0, 0.0], [-0.951, -5.379, 0.0], [0.0, 0.0, 42.0]], "atoms_Å": ["Nb -3.80 -1.34 1.00 held", "Nb -2.85 0.00 3.33 held", "Nb -2.85 -4.02 5.61", "Nb -2.00 -2.73 7.97", "Nb -0.95 -1.34 1.00 held", "Nb 0.00 0.00 3.33 held", "Nb -5.71 -4.06 5.61", "Nb -4.86 -2.80 7.87", "Nb -2.85 -4.03 1.00 held", "Nb -1.90 -2.69 3.33 held", "Nb -0.95 -1.34 5.68", "Nb -0.86 -5.34 7.96", "Nb -5.71 -4.03 1.00 held", "Nb -4.75 -2.69 3.33 held", "Nb -3.80 -1.35 5.67", "Nb -3.68 -5.30 7.92", "O -5.09 -1.44 9.64", "P -3.82 -1.55 10.53", "O -2.53 -1.24 9.71", "O -3.68 -2.99 11.18", "C -4.03 -0.44 11.92", "C -5.08 -0.97 12.91", "C -5.54 0.17 13.81", "F -6.29 1.08 13.08", "F -4.46 0.86 14.31", "C -6.41 -0.33 15.01", "F -7.51 -0.96 14.47", "F -5.67 -1.27 15.69", "C -6.90 0.76 16.02", "F -7.65 1.67 15.34", "F -5.79 1.39 16.52", "C -7.74 0.21 17.23", "F -8.84 -0.43 16.74", "F -6.97 -0.70 17.91", "C -8.21 1.31 18.25", "F -7.11 1.95 18.74", "F -8.99 2.21 17.59", "C -9.03 0.75 19.47", "F -8.25 -0.15 20.15", "F -10.13 0.11 18.99", "C -9.50 1.84 20.49", "F -8.42 2.51 20.98", "F -10.32 2.73 19.86", "C -10.29 1.28 21.73", "F -11.38 0.58 21.34", "F -9.50 0.49 22.48", "F -10.69 2.33 22.48", "H -3.46 -3.64 10.42", "H -4.34 0.52 11.48", "H -3.06 -0.28 12.41", "H -4.67 -1.78 13.53", "H -5.97 -1.36 12.39"]}, "run_times": ["rev-vdW-DF2 relaxation of a molecule in VASP, with the learned potential PET-MAD-S choosing the steps, 3 runs (37 atoms): 749 to 2,086 s each on 32 vCPUs (AMD EPYC).", "single points of a molecule in VASP, in rev-vdW-DF2, optB88-vdW, BEEF-vdW (37 atoms): 1,159 s on 32 vCPUs (AMD EPYC).", "single points of a molecule in VASP, in r²SCAN+rVV10 (37 atoms): 684 s on 32 vCPUs (AMD EPYC).", "rev-vdW-DF2 relaxation of a molecule in VASP, with the learned potential PET-MAD-S choosing the steps (2 atoms): 160 s on 8 vCPUs (AMD EPYC).", "single points of a molecule in VASP, in rev-vdW-DF2, optB88-vdW, BEEF-vdW (2 atoms): 206 s on 8 vCPUs (AMD EPYC).", "single points of a molecule in VASP, in r²SCAN+rVV10 (2 atoms): 183 s on 8 vCPUs (AMD EPYC).", "search over packings with the learned potential PET-MAD-S and D3, 6 runs (52 to 100 atoms): 234 to 712 s each on 32 vCPUs (AMD EPYC, Intel Xeon).", "rev-vdW-DF2 relaxation in VASP, with the learned potential PET-MAD-S choosing the steps, 16 runs (52 to 100 atoms): 1,607 to 29,300 s each on 32 vCPUs (AMD EPYC, Intel Xeon).", "rev-vdW-DF2 relaxation in VASP, with the learned potential PET-MAD-S choosing the steps, 7 runs (16 to 28 atoms): 842 to 2,456 s each on 16 vCPUs (AMD EPYC, Intel Xeon).", "single points in VASP, in rev-vdW-DF2, optB88-vdW, BEEF-vdW, 3 runs (52 to 100 atoms): 2,278 to 5,955 s each on 32 vCPUs (AMD EPYC, Intel Xeon).", "single points in VASP, in r²SCAN+rVV10, 6 runs (16 to 100 atoms): 2,127 to 11,707 s each on 32 vCPUs (AMD EPYC, Intel Xeon).", "single points in VASP, in rev-vdW-DF2, with spin, 3 runs (52 to 100 atoms): 893 to 2,840 s each on 32 vCPUs (AMD EPYC).", "single points in VASP, in rev-vdW-DF2, optB88-vdW, BEEF-vdW, 3 runs (16 to 28 atoms): 2,539 to 3,859 s each on 16 vCPUs (AMD EPYC).", "search over packings with the learned potential PET-MAD-S and D3, 12 runs (28 to 56 atoms): 112 to 532 s each on 16 vCPUs (AMD EPYC, Intel Xeon)."]}